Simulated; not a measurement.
{"material": "Pm-3n Cr₃Si(110) on P2₁/m HfSe₃(001)", "family": "metals on semiconductors and insulators", "design": {"substrate": "HfSe3", "film": "Cr3Si", "fit": 1}, "method": "One abrupt interface between two stoichiometric slabs in vacuum, at 0 K, with the film strained to the substrate. Indices are on the axes of each space group's standard setting. Each crystal was relaxed beforehand in r²SCAN+rVV10 in VASP. The learned potential PET-MAD ranked its faces and endings, and with D3 chose the arrangement, and but for magnetic metals and some other magnets set the film's thinning and inner displacements and each slab's far face, which DFT holds as they are. r²SCAN+rVV10 in our DFT code (PAW, 480 eV, dipole correction) relaxed up to 6 Å on each side of the interface, and the same atoms of each slab alone, for up to three pairs of endings. The values are those of the pair with the highest work of separation less the cost of its two cuts, which is the potential's less what the bare slabs gain in DFT. Band edges are those of the unstrained bulk crystals in HSE06, plus any spin–orbit shift from r²SCAN in VASP, lined up by the atoms' potentials in each slab's middle, and followed to the interface along any field there.", "check_against_measurements": {"summary": "The barriers were compared with published measurements on 249 pairs, whatever face was measured and with a pair's two barriers related by its measured gap, and were 0.45 eV off for electrons and 0.53 for holes (root mean square), with the largest misses on wide gaps. Their differences between two substrates under one metal beat predicting none, though for electrons only narrowly without the gaps of over 5 eV, but those between two metals on one substrate didn't: they were 0.44 eV off against 0.38, though 70% of those measured at 0.2 eV or more had the right sign. The works were compared with those of 62 pairs, mostly from liquid drops on ceramics or glass and then raised by 28% (the median by which the solid metals' calculated surface energies exceed their liquids' measured surface tensions), and were 0.76 J/m² too high on average, most of all on nitrides, SiC and diamond, and their differences were worse than predicting none (1.04 against 0.54 J/m²). The dipole is unchecked. Where two metals' barriers were calculated to differ by 0.65 eV or more, the measured difference was typically a third of that, so a ranking of metals is the calculation's, and may not hold in real contacts. The 25 electron barriers that were calculated at 0.6 eV or less, with 1.5 eV or more for holes, were 0.5 eV too low on average. About a fifth of the library was added after this comparison: most of its magnets, ordered alloys and semimetals, every crystal of over 24 atoms, and those with Pr, Nd or a noble gas. Eleven electron barriers with those metals, seven of them Cr's, were then 0.77 eV off, or 0.43 without Cr on BN, which was 2.2 eV too low. Three more were stopped unfinished.", "properties": {"electron barrier": {"bar": "missed, with an error in a change of substrate of 0.63 eV, against a bar of 0.40 and 1.31 for predicting no change", "least_change_taken_as_resolved": "0.65 eV"}, "hole barrier": {"bar": "missed, with an error in a change of substrate of 0.80 eV, against a bar of 0.40 and 1.71 for predicting no change", "least_change_taken_as_resolved": "0.8 eV"}}, "failed": {"a barrier's change between two metals on one substrate": "an error of 0.44 eV, against a bar of 0.40 and 0.38 for predicting no change", "work of separation": "an error in a change of 1.04 J/m², against a bar of 0.45 and 0.54 for predicting no change"}}, "known_limit": "Against measurements of liquid metals on crystals with a gap, this method's works of separation did worse than predicting no change. They are those of ideal, clean faces, and can be many times the measured ones, above all on diamond, SiC and nitrides.", "warnings": ["Nothing tests how far the two crystals would react in time, or whether this interface could be grown. Other faces, endings or oxygen contents can give very different values."], "caution": "Some of these results are doubtful; see the notes after them.", "substrate": {"formula": "HfSe3", "space_group": "P2_1/m", "lattice_lengths_A": [5.377, 3.723, 9.495], "face": "(001)", "cells_in_the_ending": 1, "outer_planes_before_relaxing": "Se₂, Hf at 1.6 Å, Se at 2.6 Å", "on_the_relaxed_bare_face": "each element's outermost atom lies at a depth of 0.0 Å for Se and 1.6 Å for Hf", "hse06_gap_eV": 0.83, "r2scan_rvv10_gap_without_spin_orbit_coupling_eV": 0.45, "spin_orbit_coupling_included": true, "bare_ionisation_energy_eV": 5.62, "bare_electron_affinity_eV": 4.8}, "film": {"formula": "Cr3Si", "space_group": "Pm-3n", "lattice_lengths_A": [4.466, 4.466, 4.466], "face": "(110)", "cells_in_the_ending": 1, "outer_planes_before_relaxing": "Cr₂, Cr₂ at 0.8 Å, Cr₂ at 1.6 Å, Si₂ at 2.4 Å", "on_the_relaxed_bare_face": "each element's outermost atom lies at a depth of 0.0 Å for Cr and 2.3 Å for Si", "note": "The lattice lengths are the unstrained crystal's, and the bare levels the strained film's.", "bare_work_function_eV": 4.25}, "fit": "2 cells of Cr₃Si(110) on 3 of HfSe₃(001), with [1-10] along [1-10], in 60.1 Å² and 136 atoms; the film is strained by +4.3% and +2.1% in the plane and −1.5% along its normal", "values": {"electron_barrier_eV": 0.01, "hole_barrier_eV": 0.81, "work_of_separation_J_per_m2": 3.2, "shortest_distance_across_A": 2.27, "interface_dipole_eV": -0.56}, "standard_errors": {"electron_barrier_eV": 0.2, "hole_barrier_eV": 0.2, "interface_dipole_eV": 0.2}, "definitions": {"electron_barrier_eV": "The substrate's conduction edge less the Fermi level.", "hole_barrier_eV": "The Fermi level less the substrate's valence edge.", "work_of_separation_J_per_m2": "The energy to part the interface into two relaxed slabs, with the film still strained.", "shortest_distance_across_A": "The shortest distance between an atom of the substrate and one of the film.", "interface_dipole_eV": "How far joining raises the film's levels against the substrate's, from where a common vacuum level puts them.", "standard_errors": "Rough allowances for tied endings, a field in a slab, charge in r²SCAN's bands or a semimetal's gap on the k-mesh. They aren't statistical, and leave out the method's own error."}, "search": ["the learned potential PET-MAD, with D3's dispersion, relaxed 32 placings of 3 pairs of endings, and has a work of separation of 3.30 J/m² for this one", "HfSe₃ ends, before relaxing and in one cell of its face, in Se₂, Hf at 1.6 Å, Se at 2.6 Å", "Cr₃Si ends, before relaxing and in one cell of its face, in Cr₂, Cr₂ at 0.8 Å, Cr₂ at 1.6 Å, Si₂ at 2.4 Å"], "other_endings": [], "bonding": "shortest distance across 2.27 Å (Cr–Se, the film's atom first); contacts within 1.17 times their covalent radii and 0.7 Å of both atoms' shortest: Cr–Se 33.3 per nm² at 2.27–2.97 Å", "structure": {"cell_A": [[3.723, 5.377, 0.0], [-7.446, 5.377, 0.0], [0.0, 0.0, 51.84]], "symbols": "Se Se Hf Se Se Hf Se Se Se Se Hf Se Se Hf Se Se Se Se Hf Se Se Hf Se Se Se Se Hf Se Se Hf Se Se Se Se Hf Se Se Hf Se Se Se Se Hf Se Se Hf Se Se Se Se Hf Se Se Hf Se Se Se Se Hf Se Se Hf Se Se Se Se Hf Se Se Hf Se Se Si Si Cr Cr Cr Cr Cr Cr Si Si Cr Cr Cr Cr Cr Cr Si Si Cr Cr Cr Cr Cr Cr Si Si Cr Cr Cr Cr Cr Cr Si Si Cr Cr Cr Cr Cr Cr Si Si Cr Cr Cr Cr Cr Cr Si Si Cr Cr Cr Cr Cr Cr Si Si Cr Cr Cr Cr Cr Cr", "substrate_atoms": 72, "positions_from_the_learned_potential_A": [[-6.51, 5.16, 6.8], [-2.8, 7.52, 6.82], [-0.93, 6.34, 8.42], [-4.65, 3.65, 9.41], [-2.79, 6.33, 10.39], [-2.79, 9.02, 11.38], [-0.93, 7.83, 12.98], [-4.65, 4.82, 13.01], [-2.79, 6.39, 16.22], [-2.79, 8.75, 16.25], [-0.93, 7.56, 17.85], [-4.65, 4.88, 18.83], [-2.79, 7.56, 19.82], [-6.52, 4.88, 20.8], [-4.65, 3.68, 22.39], [-0.93, 6.05, 22.43], [-2.79, 7.62, 25.64], [-2.79, 9.99, 25.67], [-4.65, 3.42, 27.27], [-0.88, 6.12, 28.23], [-2.78, 8.9, 29.23], [-2.77, 6.37, 30.06], [-4.59, 5.27, 31.63], [-2.47, 7.85, 32.38], [0.93, 5.16, 6.8], [0.92, 2.14, 6.82], [-4.66, 6.34, 8.42], [-4.65, 9.03, 9.41], [-6.52, 6.33, 10.39], [0.93, 3.65, 11.38], [-4.65, 7.83, 12.98], [2.79, 4.82, 13.01], [-6.52, 6.39, 16.22], [0.93, 3.38, 16.25], [-4.65, 7.56, 17.85], [2.79, 4.88, 18.83], [0.93, 2.18, 19.82], [0.93, 4.88, 20.8], [-4.65, 9.06, 22.39], [-4.65, 6.05, 22.43], [0.93, 2.24, 25.64], [0.93, 4.61, 25.67], [-4.65, 8.79, 27.27], [-4.71, 6.15, 28.27], [0.91, 3.47, 29.29], [-6.56, 6.3, 30.28], [2.86, 4.93, 31.66], [0.77, 2.74, 32.67], [-2.79, 5.16, 6.8], [-2.8, 2.14, 6.82], [-0.93, 0.96, 8.42], [-0.93, 3.65, 9.41], [0.93, 6.33, 10.39], [-2.79, 3.65, 11.38], [-0.93, 2.45, 12.98], [-0.93, 4.82, 13.01], [0.93, 6.39, 16.22], [-2.79, 3.38, 16.25], [-0.93, 2.18, 17.85], [-0.93, 4.88, 18.83], [-2.79, 2.18, 19.82], [-2.79, 4.88, 20.8], [-0.93, 3.68, 22.39], [2.79, 6.05, 22.43], [-2.79, 2.24, 25.64], [-2.79, 4.61, 25.67], [-0.93, 3.42, 27.27], [-0.9, 0.75, 28.27], [-2.79, 3.43, 29.29], [0.97, 6.17, 30.19], [-1.05, 5.23, 31.7], [-2.79, 2.18, 32.55], [0.68, 7.09, 45.03], [-3.01, 5.8, 45.04], [-1.62, 7.82, 44.39], [-0.72, 5.08, 44.39], [-3.03, 3.76, 43.59], [-4.89, 5.11, 43.58], [-2.52, 6.52, 42.82], [0.18, 6.39, 42.82], [-1.17, 4.43, 42.05], [-1.17, 8.47, 42.05], [-3.51, 5.09, 41.29], [-2.55, 2.43, 41.29], [-1.17, 6.45, 40.5], [-3.03, 7.79, 40.49], [-4.42, 3.76, 39.73], [-1.64, 3.76, 39.72], [0.69, 7.12, 38.95], [-3.03, 5.78, 38.96], [-1.65, 7.78, 38.17], [-0.69, 5.12, 38.19], [-3.04, 3.76, 37.41], [-4.89, 5.09, 37.4], [-2.54, 6.46, 36.61], [0.22, 6.43, 36.61], [-1.2, 4.43, 35.89], [-1.15, 8.46, 35.84], [-3.51, 5.06, 34.98], [-2.53, 2.45, 35.04], [-1.16, 6.38, 34.25], [-3.12, 7.83, 34.53], [-4.42, 3.74, 33.53], [-1.36, 3.8, 33.6], [-3.04, 9.78, 45.03], [0.71, 3.12, 45.04], [2.11, 5.13, 44.39], [-4.44, 7.77, 44.39], [0.69, 1.08, 43.59], [-1.16, 2.42, 43.58], [1.2, 3.83, 42.82], [-3.54, 9.08, 42.82], [-4.89, 7.12, 42.05], [2.55, 5.78, 42.05], [0.22, 2.4, 41.29], [-6.28, 5.12, 41.29], [2.55, 3.76, 40.5], [0.69, 5.11, 40.49], [-0.7, 1.08, 39.73], [-5.36, 6.45, 39.72], [-3.03, 9.81, 38.95], [0.69, 3.09, 38.96], [2.07, 5.1, 38.19], [-4.41, 7.81, 38.19], [0.68, 1.07, 37.43], [-1.17, 2.41, 37.4], [1.17, 3.78, 36.62], [-3.51, 9.12, 36.64], [-4.92, 7.11, 35.93], [2.58, 5.78, 35.88], [0.2, 2.38, 35.08], [-6.25, 5.15, 34.99], [2.59, 3.77, 34.33], [0.67, 5.13, 34.47], [-0.82, 1.01, 33.59], [-5.29, 6.38, 33.65]], "relaxed_positions_A": [[-6.51, 5.16, 6.8], [-2.8, 7.52, 6.82], [-0.93, 6.34, 8.42], [-4.65, 3.65, 9.41], [-2.79, 6.33, 10.39], [-2.79, 9.02, 11.38], [-0.93, 7.83, 12.98], [-4.65, 4.82, 13.01], [-2.79, 6.39, 16.22], [-2.79, 8.75, 16.25], [-0.93, 7.56, 17.85], [-4.65, 4.88, 18.83], [-2.79, 7.56, 19.82], [-6.52, 4.88, 20.8], [-4.65, 3.68, 22.39], [-0.93, 6.05, 22.43], [-2.79, 7.62, 25.64], [-2.79, 9.99, 25.67], [-4.65, 3.42, 27.27], [-0.91, 6.11, 28.26], [-2.79, 8.9, 29.23], [-2.78, 6.37, 30.13], [-4.65, 5.3, 31.69], [-2.56, 7.9, 32.42], [0.93, 5.16, 6.8], [0.92, 2.14, 6.82], [-4.66, 6.34, 8.42], [-4.65, 9.03, 9.41], [-6.52, 6.33, 10.39], [0.93, 3.65, 11.38], [-4.65, 7.83, 12.98], [2.79, 4.82, 13.01], [-6.52, 6.39, 16.22], [0.93, 3.38, 16.25], [-4.65, 7.56, 17.85], [2.79, 4.88, 18.83], [0.93, 2.18, 19.82], [0.93, 4.88, 20.8], [-4.65, 9.06, 22.39], [-4.65, 6.05, 22.43], [0.93, 2.24, 25.64], [0.93, 4.61, 25.67], [-4.65, 8.79, 27.27], [-4.63, 6.13, 28.2], [0.92, 3.46, 29.33], [-6.5, 6.26, 30.09], [2.93, 5.16, 31.64], [0.84, 3.01, 32.92], [-2.79, 5.16, 6.8], [-2.8, 2.14, 6.82], [-0.93, 0.96, 8.42], [-0.93, 3.65, 9.41], [0.93, 6.33, 10.39], [-2.79, 3.65, 11.38], [-0.93, 2.45, 12.98], [-0.93, 4.82, 13.01], [0.93, 6.39, 16.22], [-2.79, 3.38, 16.25], [-0.93, 2.18, 17.85], [-0.93, 4.88, 18.83], [-2.79, 2.18, 19.82], [-2.79, 4.88, 20.8], [-0.93, 3.68, 22.39], [2.79, 6.05, 22.43], [-2.79, 2.24, 25.64], [-2.79, 4.61, 25.67], [-0.93, 3.42, 27.27], [-0.95, 0.75, 28.23], [-2.8, 3.43, 29.32], [0.93, 6.18, 30.22], [-1.1, 5.2, 31.73], [-2.93, 2.11, 32.69], [0.67, 7.13, 45.16], [-3.02, 5.84, 45.16], [-1.62, 7.86, 44.52], [-0.72, 5.12, 44.52], [-3.04, 3.8, 43.72], [-4.89, 5.14, 43.7], [-2.53, 6.56, 42.95], [0.17, 6.43, 42.94], [-1.18, 4.47, 42.18], [-1.18, 8.51, 42.18], [-3.51, 5.13, 41.42], [-2.56, 2.47, 41.42], [-1.18, 6.49, 40.62], [-3.04, 7.83, 40.62], [-4.43, 3.8, 39.85], [-1.65, 3.8, 39.85], [0.69, 7.16, 39.08], [-3.04, 5.82, 39.08], [-1.65, 7.81, 38.29], [-0.7, 5.16, 38.3], [-3.05, 3.8, 37.51], [-4.88, 5.12, 37.52], [-2.56, 6.49, 36.71], [0.22, 6.49, 36.75], [-1.19, 4.49, 35.96], [-1.17, 8.51, 35.94], [-3.53, 5.13, 35.12], [-2.55, 2.5, 35.19], [-1.09, 6.45, 34.32], [-3.13, 7.85, 34.61], [-4.49, 3.77, 33.62], [-1.46, 3.76, 33.7], [-3.05, 9.82, 45.16], [0.71, 3.15, 45.16], [2.1, 5.17, 44.52], [-4.45, 7.81, 44.52], [0.68, 1.12, 43.72], [-1.17, 2.46, 43.7], [1.2, 3.87, 42.95], [-3.55, 9.11, 42.94], [-4.9, 7.16, 42.18], [2.55, 5.82, 42.18], [0.21, 2.44, 41.42], [-6.28, 5.16, 41.42], [2.55, 3.8, 40.62], [0.69, 5.14, 40.62], [-0.71, 1.11, 39.85], [-5.37, 6.49, 39.85], [-3.04, 9.85, 39.08], [0.69, 3.13, 39.08], [2.06, 5.13, 38.3], [-4.41, 7.86, 38.31], [0.67, 1.12, 37.55], [-1.17, 2.46, 37.52], [1.16, 3.82, 36.74], [-3.5, 9.2, 36.78], [-4.94, 7.14, 36.05], [2.58, 5.83, 36.0], [0.2, 2.4, 35.2], [-6.26, 5.17, 35.12], [2.62, 3.77, 34.54], [0.69, 5.17, 34.55], [-0.88, 1.08, 33.71], [-5.27, 6.46, 33.73]], "largest_force_eV_per_A": 0.076}, "notes_on_the_results": {"warnings": ["The Fermi level has reached r²SCAN's own conduction band, whose carriers hold it back, so the barriers are less sure. The edges are read just behind the relaxed atoms.", "The joined cell has rearranged, moving an atom of Se in HfSe₃ by 2.5 Å, and another search could end elsewhere.", "The crystals have begun to react or mix, and the values include that. These atoms have lost at least half of their shortest bonds to their own crystal, and are bonded to the other: 6 Se of HfSe₃ (from Se to Cr)."]}, "run_times": ["structure search with the learned potential PET-MAD and D3 (136 atoms): 275 s on 16 vCPUs (AMD EPYC).", "r²SCAN+rVV10 potentials and edges of a bulk crystal in our DFT code (8 atoms): 6 s on 16 vCPUs (AMD EPYC).", "HSE06 band edges of a bulk crystal in our DFT code (8 atoms): 15 s on 16 vCPUs (AMD EPYC).", "r²SCAN+rVV10 relaxation of a slab in our DFT code, 3 runs (64 to 136 atoms): 215 to 975 s each on 16 vCPUs (AMD EPYC, Intel Xeon).", "r²SCAN+rVV10 single point of a slab in our DFT code, 3 runs (64 to 136 atoms): 201 to 585 s each on 16 vCPUs (Intel Xeon)."]}